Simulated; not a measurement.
{"property": "nucleation of a metal on a surface: a small cluster, flat against heaped", "metal": "Pd", "atoms": 5, "substrate": "TiN(111), with a full layer of NH in the places of the next N", "series": ["Pd clusters on TiN(111), with a full layer of NH in the places of the next N, by the number of atoms", "Clusters of 5 atoms on TiN(111), with a full layer of NH in the places of the next N, by the metal", "Clusters of 5 Pd atoms, by the substrate"], "slab": "The slab was cut from the bulk crystal, with 7 atomic layers, of which 4 are Ti. The lowest 3 are held at the bulk's places. A held layer of O covers its back. Its cell has 120 atoms. The full, ordered layer is an idealised ending.", "method": "Plane-wave PAW DFT, with a dipole correction, a 3×3 k-mesh and 0.15 eV of Gaussian smearing, from which the energies are extrapolated to none. r²SCAN+rVV10 (cutoff 570 eV) chose the structures. RPBE (510 eV) and PBEsol (510 eV) relaxed those again wherever they give a value, with no wider search. All are on r²SCAN+rVV10's lattice. In the DFT code each final energy had a search for lower electronic states with collinear spins, which doesn't try every magnetic order. There is no spin–orbit, zero-point or thermal term, and no vibrations were calculated. The free atom is in each method's lowest state, which needn't be the real atom's.", "search": "The learned potentials PET-MAD-S v1.6.0 and PET-OMat-S v1.0.0 (with D3) and a third one relaxed 570 random, grown and altered starts, some of them as deep as the lone adatom, and any that split or came within 4.3 Å of its periodic image was dropped. r²SCAN+rVV10 at 450 eV on a 2×2 k-mesh shifted off Γ began to relax 31 of their low structures, and went on with 8, of which 4 had the full settings. A potential also chose some of the relaxations' steps, but every structure here ends on DFT's own forces (at most 0.06 eV/Å, or 0.08 in the other relaxed methods).", "definitions": "A cluster is heaped if an atom sits on top of others, or stands over 1.2 Å above one and clearly further from the slab, so an upright one counts. Any other is called flat, and can be tilted, puckered or even three-dimensional. Either may be a saddle. One under which a bond of the slab has parted counts apart, as reacted. Reactions, alloying and defects weren't searched for. But for their difference, the energies are of the lower of flat and heaped, and a positive binding is a gain.", "known_errors": "This method missed our own marks against measurements. In r²SCAN+rVV10, dimers' binding on metals had a median error of 47% (0.09 eV; always guessing the measured median gives 34%), too strong in 6 of 14, with the right sign in 10 of 11 changes over 0.1 eV. Lone atoms' binding, nearly all on metals, had a median error of 26% (0.53 eV; always guessing the measured median gives 15%), too strong in 21 of 26, with the right sign in 48 of 62 changes over 0.1 eV. Whether the flat cluster of six is the lower gave the observed wetting in 50 of 59 pairs, and wrongly said 'wets' in 9 and 'does not wet' in 0, while guessing that metals alone are wetted gets 50. No nitride, silica or passivated face was among these. A search of twice the effort from another seed, on 25 random pairs of this sort, ended over 0.1 eV lower for 8 of 129 structures and as much higher for 1 (by at most 1.2 eV, or 11% of that one's binding against free atoms). It found 6 forms that the first hadn't, and missed 3. With a denser mesh (and a metal one layer thicker) or a wider sheet, the binding per atom of 12 clusters of four against free atoms moved by at most 0.09 eV (2%). Heaped less flat moved by at most 0.11 eV (10% of its mean size), but for one case whose new search missed the lowest heap, by 2.0 eV.", "doubts": ["Bulk Pd is magnetic in r²SCAN+rVV10 and RPBE, which the real metal isn't.", "Some of these results are doubtful; see the notes after them."], "energies_eV": {"heaped less flat, for the whole cluster (positive if flat is lower)": {"r²SCAN+rVV10": -1.33, "PBEsol": -1.65}, "binding per atom, against lone adatoms": {"r²SCAN+rVV10": 1.03, "RPBE": 1.07, "PBEsol": 1.0}, "binding of the last atom, against a lone adatom": {"r²SCAN+rVV10": 1.45, "RPBE": 1.25, "PBEsol": 1.42}, "energy per atom over the bulk metal": {"r²SCAN+rVV10": 1.91, "RPBE": 1.49, "PBEsol": 1.87}, "binding per atom, against free atoms": {"r²SCAN+rVV10": 2.53, "RPBE": 1.6, "PBEsol": 2.58}, "binding against two clusters, of 3 and 2 atoms": {"r²SCAN+rVV10": 2.68, "RPBE": 2.23, "PBEsol": 2.6}}, "agreement_on_the_sign": {"heaped less flat, for the whole cluster (positive if flat is lower)": "all 2 methods agree", "binding per atom, against lone adatoms": "all 3 methods agree"}, "changes_of_form": ["In RPBE the flat cluster became heaped."], "structures_in_r²SCAN+rVV10": {"surface_cell_ang": [[10.35, 0.0], [-5.17, 8.96]], "flat": {"shape": "planar", "raised_atoms": 0, "distances_between_neighbours_ang": [2.52, 2.52, 2.54, 2.54, 2.64, 2.65, 2.65], "each_atom's_nearest_in_the_slab_ang": ["H 1.95", "H 1.95", "H 1.96", "H 1.91", "H 1.91"], "heights_over_the_clean_slab's_highest_atom_but_H_ang": [2.99, 2.99, 2.98, 2.95, 2.95], "largest_move_of_a_slab_atom_but_H_ang": 0.04, "bader_charge_e": -0.49, "atoms'_Hirshfeld_moments_muB": [0.3, 0.3, 0.4, 0.3, 0.3], "moment_of_the_cell_muB": 1.8, "work_function_eV": 4.51, "binding_within_the_cluster_lifted_off_and_frozen_eV": 8.6, "binding_of_that_frozen_cluster_to_the_slab_eV": 2.71, "distance_to_its_periodic_image_ang": 5.9, "atoms_from_its_middle_ang": ["Pd -1.82 -0.49 0.02", "Pd 0.46 -1.82 0.02", "Pd 0.49 0.83 0.01", "Pd -1.76 2.02 -0.02", "Pd 2.63 -0.54 -0.02"], "nearest_slab_atoms_ang": ["H 2.86 -0.68 -1.91", "H -2.02 2.15 -1.91", "H 0.49 -2.02 -1.93", "H -2.00 -0.58 -1.93", "H 0.42 0.74 -1.95", "N -2.12 2.29 -2.98", "N 3.04 -0.69 -2.98", "N 0.46 0.80 -3.01", "N 0.46 -2.17 -2.99", "N -2.12 -0.69 -2.99", "H 0.40 3.69 -1.95", "H 2.98 2.20 -1.95"]}, "heaped": {"shape": "three-dimensional", "raised_atoms": 3, "distances_between_neighbours_ang": [2.55, 2.56, 2.57, 2.58, 2.61, 2.63, 2.65, 2.77, 2.84], "each_atom's_nearest_in_the_slab_ang": ["H 3.12", "H 3.03", "H 2.18, H 2.21, N 2.21, N 2.25", "H 2.24", "H 2.03, N 2.17"], "heights_over_the_clean_slab's_highest_atom_but_H_ang": [3.86, 3.84, 1.66, 3.23, 1.84], "largest_move_of_a_slab_atom_but_H_ang": 0.16, "bader_charge_e": -0.05, "atoms'_Hirshfeld_moments_muB": [0.5, 0.4, 0.2, 0.4, 0.1], "moment_of_the_cell_muB": 1.7, "work_function_eV": 3.9, "binding_within_the_cluster_lifted_off_and_frozen_eV": 10.04, "binding_of_that_frozen_cluster_to_the_slab_eV": 2.6, "distance_to_its_periodic_image_ang": 6.9, "atoms_from_its_middle_ang": ["Pd -1.11 0.03 0.98", "Pd 1.01 1.55 0.95", "Pd -0.18 1.00 -1.23", "Pd 1.19 -0.92 0.34", "Pd -0.91 -1.67 -1.05"], "nearest_slab_atoms_ang": ["H -1.89 -3.20 -1.94", "N -1.59 -2.73 -2.82", "H 1.55 2.10 -1.98", "H -2.12 0.24 -1.97", "N 1.08 1.81 -2.85", "H 1.23 -1.13 -1.88", "N -1.60 0.34 -2.85", "H -1.53 3.31 -1.86", "N 1.11 -1.21 -2.92", "Ti -0.69 -1.22 -3.80", "Ti -0.67 1.81 -3.90", "N -1.55 3.32 -2.87", "H 0.99 -4.09 -1.88", "H -4.11 -1.19 -1.88"]}}, "lone_adatom": {"binding_against_the_free_atom_eV": {"r²SCAN+rVV10": 1.5, "RPBE": 0.53, "PBEsol": 1.58}, "in_r²SCAN+rVV10": {"each_atom's_nearest_in_the_slab_ang": ["H 2.18, H 2.21, H 2.24, N 2.34, N 2.41, N 2.49, Ti 2.62"], "heights_over_the_clean_slab's_highest_atom_but_H_ang": [1.66], "largest_move_of_a_slab_atom_but_H_ang": 0.11, "bader_charge_e": 0.07, "atoms'_Hirshfeld_moments_muB": [0.0], "moment_of_the_cell_muB": 0.0, "work_function_eV": 2.77}}, "free_atom's_unpaired_electrons": {"r²SCAN+rVV10": 0.0, "RPBE": 0.0, "PBEsol": 0.0}, "bulk_metal_cohesive_energy_eV": {"r²SCAN+rVV10": 4.44, "RPBE": 3.09, "PBEsol": 4.44}, "clean_slab_in_r²SCAN+rVV10": {"work_function_eV": 2.51}, "other_runs": "Those of the lone adatom, the clean slab and the other references are in this pair's record of two atoms, and each smaller cluster's in its own.", "notes_on_the_results": {"doubts": ["The flat cluster rests on top of the surface's caps, 1.3 Å higher than the foot of the heaped one, which reaches between them, so heaped less flat isn't a preference of shape. Starts at the lone adatom's depth left no lower intact flat one, though a flat one between them may have been missed.", "The lone adatom is only metastable. A separate search found one that stretches or opens a bond of the surface, and is more strongly bound by 0.23 eV in r²SCAN+rVV10 (13% of its binding) and 0.27 eV in RPBE (34% of its binding)."]}, "run_times": ["relaxations with a learned potential, and not DFT, 5 runs (125 atoms): 1 to 23 s each on one shared H100.", "search for a cluster's structures on the learned potential PET-MAD-S v1.6.0 (125 atoms): 1,059 s on 8 vCPUs (AMD EPYC).", "search for a cluster's structures on the learned potential PET-OMat-S v1.0.0 (125 atoms): 738 s on 8 vCPUs (AMD EPYC).", "r²SCAN+rVV10 points of a first look at a cluster, in the DFT code, 9 runs (125 atoms): 118 to 258 s each on 8 vCPUs (AMD EPYC 9755, Intel Xeon).", "r²SCAN+rVV10 points of a first look at a cluster (first steps chosen on PET-OMat-S v1.0.0, corrected to them), in the DFT code, 16 runs (125 atoms): 83 to 247 s each on 8 vCPUs (AMD EPYC, AMD EPYC 9755, Intel Xeon).", "r²SCAN+rVV10 points of a first look at a cluster (first steps chosen on PET-MAD-S v1.6.0, corrected to them), in the DFT code, 6 runs (125 atoms): 131 to 331 s each on 8 vCPUs (AMD EPYC, Intel Xeon).", "r²SCAN+rVV10 points that relax a cluster, in the DFT code, 2 runs (125 atoms): 191 to 236 s each on 8 vCPUs (AMD EPYC 9755).", "r²SCAN+rVV10 points that relax a cluster, with the search for lower states (first steps chosen on PET-MAD-S v1.6.0, corrected to them), in the DFT code, 2 runs (125 atoms): 4,021 to 4,199 s each on 32 vCPUs (AMD EPYC 9755).", "r²SCAN+rVV10 points that relax a cluster, with the search for lower states, in the DFT code, 2 runs (125 atoms): 4,348 to 4,786 s each on 32 vCPUs (AMD EPYC 9755).", "search for a cluster's structures at the lone adatom's depth, on the learned potential PET-MAD-S v1.6.0 (125 atoms): 197 s on 16 vCPUs (Intel Xeon).", "search for a cluster's structures at the lone adatom's depth, on the learned potential PET-OMat-S v1.0.0 (125 atoms): 164 s on 16 vCPUs (Intel Xeon).", "RPBE points that relax a cluster, with the search for lower states (first steps chosen on PET-MAD-S v1.6.0, corrected to them), in the DFT code, 2 runs (125 atoms): 1,147 to 3,074 s each on 32 vCPUs (AMD EPYC 9755).", "RPBE points that relax a cluster, with the search for lower states, in the DFT code (125 atoms): 1,280 s on 32 vCPUs (AMD EPYC 9755).", "PBEsol points that relax a cluster, with the search for lower states (first steps chosen on PET-MAD-S v1.6.0, corrected to them), in the DFT code, 2 runs (125 atoms): 961 to 1,146 s each on 32 vCPUs (AMD EPYC 9755).", "r²SCAN+rVV10 single points of a cluster lifted off its slab, with the search for lower states, in the DFT code, 2 runs (5 atoms): 146 to 372 s each on 8 vCPUs (AMD EPYC 9755, Intel Xeon)."]}